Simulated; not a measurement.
{"material": "P4/nmm PaAs₂(101) on C2/c Lu₂SiO₅(11-1)", "family": "metals on semiconductors and insulators", "design": {"substrate": "Lu2SiO5", "film": "PaAs2", "fit": 1}, "method": "One abrupt interface between two stoichiometric slabs in vacuum, at 0 K, with the film strained to the substrate. Indices are on the axes of each space group's standard setting. Each crystal was relaxed beforehand in r²SCAN+rVV10 in VASP. The learned potential PET-MAD ranked its faces and endings, and with D3 chose the arrangement, and but for magnetic metals and some other magnets set the film's thinning and inner displacements and each slab's far face, which DFT holds as they are. r²SCAN+rVV10 in our DFT code (PAW, 480 eV, dipole correction) relaxed up to 6 Å on each side of the interface, and the same atoms of each slab alone, for up to three pairs of endings. The values are those of the pair with the highest work of separation less the cost of its two cuts, which is the potential's less what the bare slabs gain in DFT. Band edges are those of the unstrained bulk crystals in HSE06, plus any spin–orbit shift from r²SCAN in VASP, lined up by the atoms' potentials in each slab's middle, and followed to the interface along any field there.", "check_against_measurements": {"summary": "The barriers were compared with published measurements on 249 pairs, whatever face was measured and with a pair's two barriers related by its measured gap, and were 0.45 eV off for electrons and 0.53 for holes (root mean square), with the largest misses on wide gaps. Their differences between two substrates under one metal beat predicting none, though for electrons only narrowly without the gaps of over 5 eV, but those between two metals on one substrate didn't: they were 0.44 eV off against 0.38, though 70% of those measured at 0.2 eV or more had the right sign. The works were compared with those of 62 pairs, mostly from liquid drops on ceramics or glass and then raised by 28% (the median by which the solid metals' calculated surface energies exceed their liquids' measured surface tensions), and were 0.76 J/m² too high on average, most of all on nitrides, SiC and diamond, and their differences were worse than predicting none (1.04 against 0.54 J/m²). The dipole is unchecked. Where two metals' barriers were calculated to differ by 0.65 eV or more, the measured difference was typically a third of that, so a ranking of metals is the calculation's, and may not hold in real contacts. The 25 electron barriers that were calculated at 0.6 eV or less, with 1.5 eV or more for holes, were 0.5 eV too low on average. About a fifth of the library was added after this comparison: most of its magnets, ordered alloys and semimetals, every crystal of over 24 atoms, and those with Pr, Nd or a noble gas. Eleven electron barriers with those metals, seven of them Cr's, were then 0.77 eV off, or 0.43 without Cr on BN, which was 2.2 eV too low. Three more were stopped unfinished.", "properties": {"electron barrier": {"bar": "missed, with an error in a change of substrate of 0.63 eV, against a bar of 0.40 and 1.31 for predicting no change", "least_change_taken_as_resolved": "0.65 eV"}, "hole barrier": {"bar": "missed, with an error in a change of substrate of 0.80 eV, against a bar of 0.40 and 1.71 for predicting no change", "least_change_taken_as_resolved": "0.8 eV"}}, "failed": {"a barrier's change between two metals on one substrate": "an error of 0.44 eV, against a bar of 0.40 and 0.38 for predicting no change", "work of separation": "an error in a change of 1.04 J/m², against a bar of 0.45 and 0.54 for predicting no change"}}, "known_limit": "Against measurements of liquid metals on crystals with a gap, this method's works of separation did worse than predicting no change. They are those of ideal, clean faces, and can be many times the measured ones, above all on diamond, SiC and nitrides. Where our DFT code holds a lanthanide's 4f shell in the core, it uses pslibrary's PAW files with an added f projector. That projector was set by agreement with VASP, so a repeat in VASP isn't wholly independent.", "warnings": ["The 4f electrons of Lu are held in the core, as for a trivalent atom, by pslibrary's PAW files with an added f projector that was set by agreement with VASP.", "Only those faces of Lu₂SiO₅ that have small cells were tried, so it may have one of lower energy.", "Nothing tests how far the two crystals would react in time, or whether this interface could be grown. Other faces, endings or oxygen contents can give very different values."], "caution": "Some of these results are doubtful; see the notes after them.", "substrate": {"formula": "Lu2SiO5", "space_group": "C2/c", "lattice_lengths_A": [14.141, 6.564, 10.09], "face": "(11-1)", "cells_in_the_ending": 1, "outer_planes_before_relaxing": "LuO₂, LuSiO₃ at 0.9 Å, Lu₂O at 1.6 Å, O₂ at 2.0 Å (the cut goes through a plane of LuO₃, and leaves it partly filled, with LuO₂)", "on_the_relaxed_bare_face": "each element's outermost atom lies at a depth of 0.0 Å for O, 0.3 Å for Lu and 1.0 Å for Si", "hse06_gap_eV": 6.52, "r2scan_rvv10_gap_without_spin_orbit_coupling_eV": 5.37, "spin_orbit_coupling_included": true, "bare_ionisation_energy_eV": 7.15, "bare_electron_affinity_eV": 0.63}, "film": {"formula": "PaAs2", "space_group": "P4/nmm", "lattice_lengths_A": [3.998, 3.998, 8.139], "face": "(101)", "cells_in_the_ending": 1, "outer_planes_before_relaxing": "As, As at 0.5 Å, Pa₂ at 1.4 Å, As at 2.3 Å", "on_the_relaxed_bare_face": "each element's outermost atom lies at a depth of 0.0 Å for As and 1.3 Å for Pa", "note": "The lattice lengths are the unstrained crystal's, and the bare levels the strained film's.", "bare_work_function_eV": 4.59}, "fit": "2 cells of PaAs₂(101) on 1 of Lu₂SiO₅(11-1), with [010] along [1-10], in 72.6 Å² and 176 atoms; the film is strained by +2.9% and −2.7% in the plane and +0.5% along its normal", "values": {"electron_barrier_eV": 2.83, "hole_barrier_eV": 3.69, "work_of_separation_J_per_m2": 1.35, "shortest_distance_across_A": 2.15, "interface_dipole_eV": 1.13}, "standard_errors": {}, "definitions": {"electron_barrier_eV": "The substrate's conduction edge less the Fermi level.", "hole_barrier_eV": "The Fermi level less the substrate's valence edge.", "work_of_separation_J_per_m2": "The energy to part the interface into two relaxed slabs, with the film still strained.", "shortest_distance_across_A": "The shortest distance between an atom of the substrate and one of the film.", "interface_dipole_eV": "How far joining raises the film's levels against the substrate's, from where a common vacuum level puts them."}, "search": ["the learned potential PET-MAD, with D3's dispersion, relaxed 32 placings, and has a work of separation of 1.58 J/m² for this one", "Lu₂SiO₅ ends, before relaxing and in one cell of its face, in LuO₂, LuSiO₃ at 0.9 Å, Lu₂O at 1.6 Å, O₂ at 2.0 Å (the cut goes through a plane of LuO₃, and leaves it partly filled, with LuO₂)", "PaAs₂ ends, before relaxing and in one cell of its face, in As, As at 0.5 Å, Pa₂ at 1.4 Å, As at 2.3 Å"], "other_endings": [], "bonding": "shortest distance across 2.15 Å (Pa–O, the film's atom first); contacts within 1.17 times their covalent radii and 0.7 Å of both atoms' shortest: Pa–O 4.1 per nm² at 2.15–2.55 Å, As–Lu 8.3 per nm² at 2.76–3.21 Å", "structure": {"cell_A": [[7.795, 0.0, 0.0], [-0.168, 9.313, 0.0], [0.0, 0.0, 50.4]], "symbols": "O O Lu O O Lu O Si O Lu Lu O O O Si O O Si O O O Lu Lu O Si O Lu O O Lu O O O O Lu O O Lu O Si O Lu Lu O O O Si O O Si O O O Lu Lu O Si O Lu O O Lu O O O O Lu O O Lu O Si O Lu Lu O O O Si O O Si O O O Lu Lu O Si O Lu O O Lu O O O O Lu O O Lu O Si O Lu Lu O O O Si O O Si O O O Lu Lu O Si O Lu O O Lu O O As As Pa Pa As As As As Pa Pa As As As As Pa Pa As As As As Pa Pa As As As As Pa Pa As As As As Pa Pa As As As As Pa Pa As As As As Pa Pa As As", "substrate_atoms": 128, "positions_from_the_learned_potential_A": [[3.35, 8.35, 7.36], [0.93, 3.57, 7.52], [3.95, 6.33, 7.73], [0.49, 0.86, 8.07], [2.92, 1.81, 8.22], [1.32, 8.33, 8.21], [5.24, 4.66, 8.14], [1.37, 2.22, 8.28], [2.16, 6.2, 8.66], [4.29, 0.45, 8.9], [0.43, 4.94, 9.03], [7.36, 7.1, 8.96], [4.71, 7.14, 9.51], [5.32, 2.29, 9.55], [5.16, 3.9, 9.55], [1.05, 2.71, 9.88], [2.41, 8.71, 9.98], [6.2, 7.62, 9.99], [6.01, 9.22, 10.08], [6.54, 4.28, 10.4], [3.87, 4.37, 10.45], [3.08, 6.43, 10.9], [7.05, 1.83, 10.85], [1.3, 5.29, 11.09], [2.05, 9.25, 11.49], [6.37, 7.04, 11.5], [2.28, 3.3, 11.58], [0.66, 0.2, 11.7], [3.12, 1.27, 11.69], [7.3, 5.18, 12.24], [2.68, 8.06, 12.39], [0.36, 3.14, 12.54], [6.13, 1.33, 12.78], [3.63, 5.74, 12.96], [6.78, 8.57, 13.05], [3.4, 3.17, 13.57], [5.83, 4.28, 13.61], [4.2, 1.12, 13.64], [0.07, 6.77, 13.7], [4.25, 4.53, 13.85], [4.99, 8.49, 14.2], [7.17, 2.66, 14.38], [3.22, 7.34, 14.44], [2.57, 0.09, 14.71], [7.66, 0.18, 14.92], [0.27, 4.58, 15.16], [0.13, 6.19, 15.22], [3.91, 5.03, 15.38], [5.32, 1.78, 15.41], [1.31, 0.62, 15.57], [1.16, 2.23, 15.63], [1.57, 6.63, 15.87], [6.66, 6.72, 16.08], [5.84, 8.78, 16.34], [2.06, 4.15, 16.41], [4.08, 7.63, 16.58], [4.98, 2.28, 16.94], [1.36, 0.04, 17.09], [5.03, 5.69, 17.15], [3.4, 2.53, 17.17], [5.83, 3.64, 17.21], [2.29, 7.55, 17.73], [5.6, 1.07, 17.83], [3.1, 5.48, 18.01], [1.1, 3.69, 18.24], [6.39, 8.1, 18.42], [1.91, 1.62, 18.52], [6.16, 5.54, 19.04], [0.8, 6.64, 19.08], [6.96, 3.49, 19.1], [2.84, 9.14, 19.16], [7.01, 6.89, 19.32], [0.12, 1.54, 19.67], [2.14, 5.02, 19.84], [6.16, 0.39, 19.91], [5.33, 2.46, 20.17], [2.63, 2.54, 20.38], [3.04, 6.94, 20.62], [2.89, 8.56, 20.68], [6.68, 7.4, 20.84], [0.29, 4.14, 20.87], [4.07, 2.98, 21.04], [3.93, 4.6, 21.09], [4.33, 9.0, 21.33], [1.63, 9.08, 21.54], [0.97, 1.83, 21.81], [4.82, 6.52, 21.88], [7.01, 0.68, 22.05], [-0.05, 4.64, 22.4], [4.13, 2.4, 22.55], [0.0, 8.05, 22.61], [6.17, 4.9, 22.64], [0.8, 6.0, 22.68], [5.22, 0.6, 23.2], [0.57, 3.44, 23.29], [5.83, 7.84, 23.5], [3.87, 6.0, 23.77], [1.39, 1.02, 23.88], [4.75, 3.96, 24.03], [1.15, 7.78, 24.56], [3.5, 9.07, 24.58], [1.9, 5.7, 24.58], [5.86, 2.17, 24.65], [1.91, 9.19, 24.8], [2.9, 3.73, 25.08], [4.81, 7.45, 25.41], [1.03, 2.63, 25.36], [0.37, 4.74, 25.97], [5.53, 4.59, 26.12], [5.95, 9.31, 26.01], [5.86, 1.58, 26.17], [1.65, 0.41, 26.3], [3.12, 6.09, 26.34], [6.87, 5.28, 26.77], [6.57, 6.85, 26.58], [7.2, 2.15, 26.9], [4.54, 1.97, 27.03], [3.66, 4.05, 27.14], [7.56, 8.62, 27.37], [2.0, 2.8, 27.4], [2.79, 6.92, 27.73], [7.03, 4.95, 28.43], [2.98, 0.81, 27.99], [1.24, 7.22, 27.87], [3.74, 8.21, 27.45], [0.35, 2.99, 28.6], [3.28, 5.68, 28.79], [0.82, 0.82, 28.96], [0.83, 3.16, 43.04], [0.54, 8.55, 42.6], [0.77, 5.7, 41.72], [6.67, 1.57, 41.74], [6.61, 7.88, 40.91], [6.63, 4.2, 40.37], [0.84, 1.31, 39.61], [0.67, 7.0, 39.07], [0.79, 3.98, 38.27], [6.52, 9.13, 38.12], [6.58, 6.12, 37.35], [6.64, 2.49, 36.84], [0.69, 8.84, 36.05], [0.74, 5.2, 35.51], [0.79, 2.27, 34.76], [6.57, 7.28, 34.58], [6.68, 4.33, 33.65], [6.74, 0.68, 33.4], [0.65, 6.98, 32.37], [0.81, 3.41, 31.56], [0.68, 0.44, 31.04], [6.61, 5.53, 30.7], [5.92, 2.41, 30.13], [6.18, 8.14, 29.8], [4.72, 3.16, 43.04], [4.44, 8.55, 42.6], [4.67, 5.7, 41.72], [2.78, 1.57, 41.74], [2.71, 7.88, 40.91], [2.73, 4.2, 40.37], [4.73, 1.31, 39.61], [4.57, 7.0, 39.07], [4.68, 3.98, 38.27], [2.62, 9.13, 38.12], [2.69, 6.12, 37.35], [2.75, 2.49, 36.84], [4.58, 8.84, 36.05], [4.64, 5.2, 35.51], [4.69, 2.22, 34.79], [2.64, 7.33, 34.55], [2.71, 4.4, 33.83], [2.65, 0.72, 33.38], [4.7, 6.95, 32.53], [4.82, 3.53, 32.1], [4.7, 0.36, 31.52], [2.81, 5.54, 31.0], [2.98, 2.68, 30.35], [2.67, 8.24, 30.26]], "relaxed_positions_A": [[3.35, 8.35, 7.36], [0.93, 3.57, 7.52], [3.95, 6.33, 7.73], [0.49, 0.86, 8.07], [2.92, 1.81, 8.22], [1.32, 8.33, 8.21], [5.24, 4.66, 8.14], [1.37, 2.22, 8.28], [2.16, 6.2, 8.66], [4.29, 0.45, 8.9], [0.43, 4.94, 9.03], [7.36, 7.1, 8.96], [4.71, 7.14, 9.51], [5.32, 2.29, 9.55], [5.16, 3.9, 9.55], [1.05, 2.71, 9.88], [2.41, 8.71, 9.98], [6.2, 7.62, 9.99], [6.01, 9.22, 10.08], [6.54, 4.28, 10.4], [3.87, 4.37, 10.45], [3.08, 6.43, 10.9], [7.05, 1.83, 10.85], [1.3, 5.29, 11.09], [2.05, 9.25, 11.49], [6.37, 7.04, 11.5], [2.28, 3.3, 11.58], [0.66, 0.2, 11.7], [3.12, 1.27, 11.69], [7.3, 5.18, 12.24], [2.68, 8.06, 12.39], [0.36, 3.14, 12.54], [6.13, 1.33, 12.78], [3.63, 5.74, 12.96], [6.78, 8.57, 13.05], [3.4, 3.17, 13.57], [5.83, 4.28, 13.61], [4.2, 1.12, 13.64], [0.07, 6.77, 13.7], [4.25, 4.53, 13.85], [4.99, 8.49, 14.2], [7.17, 2.66, 14.38], [3.22, 7.34, 14.44], [2.57, 0.09, 14.71], [7.66, 0.18, 14.92], [0.27, 4.58, 15.16], [0.13, 6.19, 15.22], [3.91, 5.03, 15.38], [5.32, 1.78, 15.41], [1.31, 0.62, 15.57], [1.16, 2.23, 15.63], [1.57, 6.63, 15.87], [6.66, 6.72, 16.08], [5.84, 8.78, 16.34], [2.06, 4.15, 16.41], [4.08, 7.63, 16.58], [4.98, 2.28, 16.94], [1.36, 0.04, 17.09], [5.03, 5.69, 17.15], [3.4, 2.53, 17.17], [5.83, 3.64, 17.21], [2.29, 7.55, 17.73], [5.6, 1.07, 17.83], [3.1, 5.48, 18.01], [1.1, 3.69, 18.24], [6.39, 8.1, 18.42], [1.91, 1.62, 18.52], [6.16, 5.54, 19.04], [0.8, 6.64, 19.08], [6.96, 3.49, 19.1], [2.84, 9.14, 19.16], [7.01, 6.89, 19.32], [0.12, 1.54, 19.67], [2.14, 5.02, 19.84], [6.16, 0.39, 19.91], [5.33, 2.46, 20.17], [2.63, 2.54, 20.38], [3.04, 6.94, 20.62], [2.89, 8.56, 20.68], [6.68, 7.4, 20.84], [0.29, 4.14, 20.87], [4.07, 2.98, 21.04], [3.93, 4.6, 21.09], [4.33, 9.0, 21.33], [1.63, 9.08, 21.54], [0.97, 1.83, 21.81], [4.82, 6.52, 21.88], [7.01, 0.68, 22.05], [-0.05, 4.64, 22.4], [4.13, 2.4, 22.55], [0.0, 8.05, 22.61], [6.17, 4.9, 22.64], [0.8, 6.0, 22.68], [5.22, 0.6, 23.2], [0.57, 3.44, 23.29], [5.84, 7.85, 23.47], [3.88, 6.01, 23.74], [1.43, 1.06, 23.84], [4.75, 3.97, 24.0], [1.18, 7.81, 24.49], [3.53, 9.07, 24.54], [1.92, 5.73, 24.55], [5.8, 2.17, 24.63], [1.94, 9.21, 24.74], [2.9, 3.76, 25.05], [4.82, 7.45, 25.37], [1.07, 2.66, 25.33], [0.38, 4.76, 25.88], [5.53, 4.61, 26.05], [5.95, 9.32, 25.98], [5.86, 1.6, 26.14], [1.66, 0.45, 26.23], [3.17, 6.1, 26.29], [6.88, 5.3, 26.72], [6.59, 6.88, 26.52], [7.23, 2.16, 26.82], [4.56, 1.99, 27.03], [3.68, 4.08, 27.09], [7.58, 8.65, 27.3], [2.03, 2.83, 27.35], [2.82, 6.94, 27.67], [7.04, 4.91, 28.34], [2.97, 0.82, 27.89], [1.26, 7.26, 27.69], [3.75, 8.24, 27.35], [0.35, 3.0, 28.5], [3.26, 5.67, 28.71], [0.85, 0.85, 28.88], [0.82, 3.23, 43.08], [0.53, 8.62, 42.65], [0.77, 5.77, 41.77], [6.67, 1.63, 41.79], [6.6, 7.95, 40.96], [6.62, 4.26, 40.42], [0.83, 1.38, 39.65], [0.67, 7.06, 39.12], [0.78, 4.05, 38.32], [6.51, 9.19, 38.17], [6.58, 6.19, 37.39], [6.64, 2.56, 36.88], [0.68, 8.91, 36.09], [0.73, 5.27, 35.56], [0.8, 2.34, 34.75], [6.57, 7.33, 34.59], [6.66, 4.38, 33.71], [6.71, 0.73, 33.36], [0.68, 6.99, 32.41], [0.83, 3.38, 31.59], [0.69, 0.42, 30.97], [6.6, 5.53, 30.77], [6.03, 2.45, 30.19], [6.25, 8.12, 29.77], [4.71, 3.23, 43.08], [4.43, 8.62, 42.65], [4.66, 5.77, 41.77], [2.77, 1.63, 41.79], [2.71, 7.95, 40.96], [2.73, 4.26, 40.42], [4.73, 1.38, 39.65], [4.56, 7.06, 39.12], [4.67, 4.05, 38.32], [2.62, 9.19, 38.17], [2.68, 6.19, 37.39], [2.74, 2.56, 36.88], [4.58, 8.91, 36.09], [4.63, 5.27, 35.56], [4.68, 2.29, 34.8], [2.64, 7.35, 34.58], [2.75, 4.41, 33.81], [2.66, 0.74, 33.35], [4.67, 6.96, 32.53], [4.73, 3.48, 32.06], [4.69, 0.35, 31.44], [2.78, 5.57, 30.95], [2.97, 2.67, 30.34], [2.66, 8.24, 30.15]], "largest_force_eV_per_A": 0.007}, "notes_on_the_results": {"warnings": ["Lu₂SiO₅'s bare levels, and so the dipole, are those of its partly filled plane, and may be far from a real surface's. So may the line-up, where the crystals hardly bond."]}, "run_times": ["structure search with the learned potential PET-MAD and D3 (176 atoms): 396 s on 16 vCPUs (Intel Xeon).", "r²SCAN+rVV10 potentials and edges of a bulk crystal in our DFT code (32 atoms): 26 s on 16 vCPUs (AMD EPYC).", "HSE06 band edges of a bulk crystal in our DFT code (32 atoms): 62 s on 60 vCPUs (AMD EPYC).", "r²SCAN+rVV10 relaxation of a slab in our DFT code, 4 runs (48 to 176 atoms): 422 to 3,872 s each on 16 vCPUs (AMD EPYC).", "r²SCAN+rVV10 single point of a slab in our DFT code, 3 runs (48 to 176 atoms): 314 to 3,614 s each on 16 vCPUs (AMD EPYC, Intel Xeon)."]}